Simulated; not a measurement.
{"series": "added HX (0.7 per nm²), on a rearranged form of amorphous SiO₂ with free OH", "what_changes": "the halogen X", "about": "These values are gathered from the members' own records, and the series may have further members that aren't given here. A pair of members is compared in the methods that have both. The methods disagree on it if two put it in opposite orders, each by more than any stated margin, and it's otherwise too close to tell if one is within that margin. Signs are counted likewise. A percentage is null where the mean size is within the margin. Agreement between methods doesn't show that they're right.", "quantities": [{"quantity": "the mean energy of HX(g) → HX(surface, split or whole), in eV", "methods_and_checks": ["r²SCAN+rVV10, on the lowest structures that a search on learned potentials and DFT's relaxations found. A mean or a change counts from the starting surface. RPBE, rev-vdW-DF2 and HSE06 are single points on the r²SCAN+rVV10 structures and lattice, and of those only rev-vdW-DF2 has dispersion. The cell keeps the untreated lattice, so a modified layer can be strained. Energies have no zero-point, thermal or spin–orbit terms, and none is a barrier. These values haven't been checked against measurements. The starting surface is a rearranged form, which a search with nothing added found below the surface as it was first made."], "members": [{"member": "F", "note": "Back bonds broken in the cell: 6. Added atoms that lie beneath a neighbour, other than H on N, O or a halogen: 0. Atoms other than H, N, O, S and halogens that lie over 1.2 Å from the starting places that they best match: 6 Si (up to 1.9 Å). Still whole: 0 of the 1 HF. New bonds among the surface's own atoms: 5 Si–O.", "r²SCAN+rVV10": -2.64, "RPBE": -2.15, "rev-vdW-DF2": -2.37, "HSE06": -2.54}, {"member": "Cl", "note": "Back bonds broken in the cell: 6. Added atoms that lie beneath a neighbour, other than H on N, O or a halogen: 0. Atoms other than H, N, O, S and halogens that lie over 1.2 Å from the starting places that they best match: 6 Si (up to 1.9 Å). Still whole: 0 of the 1 HCl. New bonds among the surface's own atoms: 5 Si–O.", "r²SCAN+rVV10": -2.08, "RPBE": -1.65, "rev-vdW-DF2": -1.86, "HSE06": -2.0}], "agreement": {"margin": 0.03, "all methods": {"on_each_member's_sign": {"agree": 2, "disagree": 0}, "on_each_pair's_order": {"agree": 1, "disagree": 0}}, "RPBE against r²SCAN+rVV10": {"on_each_member's_sign": {"agree": 2, "disagree": 0}, "on_each_pair's_order": {"agree": 1, "disagree": 0}, "mean_difference": 0.46, "mean_absolute_difference_as_percent_of_the_mean_size": 19.5, "mean_absolute_difference_in_changes_between_members_as_percent_of_their_mean_size": 10.7}, "rev-vdW-DF2 against r²SCAN+rVV10": {"on_each_member's_sign": {"agree": 2, "disagree": 0}, "on_each_pair's_order": {"agree": 1, "disagree": 0}, "mean_difference": 0.245, "mean_absolute_difference_as_percent_of_the_mean_size": 10.4, "mean_absolute_difference_in_changes_between_members_as_percent_of_their_mean_size": 8.9}, "HSE06 against r²SCAN+rVV10": {"on_each_member's_sign": {"agree": 2, "disagree": 0}, "on_each_pair's_order": {"agree": 1, "disagree": 0}, "mean_difference": 0.09, "mean_absolute_difference_as_percent_of_the_mean_size": 3.8, "mean_absolute_difference_in_changes_between_members_as_percent_of_their_mean_size": 3.6}}}, {"quantity": "the rise of the vacuum level over the slab's inside, in eV", "methods_and_checks": ["r²SCAN+rVV10, on the lowest structures that a search on learned potentials and DFT's relaxations found. A mean or a change counts from the starting surface. RPBE, rev-vdW-DF2 and HSE06 are single points on the r²SCAN+rVV10 structures and lattice, and of those only rev-vdW-DF2 has dispersion. The cell keeps the untreated lattice, so a modified layer can be strained. Energies have no zero-point, thermal or spin–orbit terms, and none is a barrier. These values haven't been checked against measurements. The starting surface is a rearranged form, which a search with nothing added found below the surface as it was first made. A rebuilt layer's shift of levels depends on the structure that its search ended in, which all the methods share. In 76 such layers a second search moved it by a mean 22% (0.24 eV) in r²SCAN+rVV10, and by up to 2 eV, with a change of sign. It moved 78 plain overlayers' shifts by a mean 4%, and seven of those by 0.05 to 0.5 eV."], "members": [{"member": "F", "r²SCAN+rVV10": 0.08, "RPBE": 0.08, "rev-vdW-DF2": 0.08, "HSE06": 0.09}, {"member": "Cl", "r²SCAN+rVV10": 0.04, "RPBE": 0.04, "rev-vdW-DF2": 0.03, "HSE06": 0.04}], "agreement": {"margin": 0.03, "all methods": {"on_each_member's_sign": {"agree": 1, "disagree": 0, "too_close_to_tell": 1}, "on_each_pair's_order": {"agree": 1, "disagree": 0}}, "RPBE against r²SCAN+rVV10": {"on_each_member's_sign": {"agree": 2, "disagree": 0}, "on_each_pair's_order": {"agree": 1, "disagree": 0}, "mean_difference": 0.0, "mean_absolute_difference_as_percent_of_the_mean_size": 0.0, "mean_absolute_difference_in_changes_between_members_as_percent_of_their_mean_size": 0.0}, "rev-vdW-DF2 against r²SCAN+rVV10": {"on_each_member's_sign": {"agree": 1, "disagree": 0, "too_close_to_tell": 1}, "on_each_pair's_order": {"agree": 1, "disagree": 0}, "mean_difference": -0.005, "mean_absolute_difference_as_percent_of_the_mean_size": 8.3, "mean_absolute_difference_in_changes_between_members_as_percent_of_their_mean_size": 25.0}, "HSE06 against r²SCAN+rVV10": {"on_each_member's_sign": {"agree": 2, "disagree": 0}, "on_each_pair's_order": {"agree": 1, "disagree": 0}, "mean_difference": 0.005, "mean_absolute_difference_as_percent_of_the_mean_size": 8.3, "mean_absolute_difference_in_changes_between_members_as_percent_of_their_mean_size": 25.0}}}, {"quantity": "the energy to take off H₂O(g), in eV", "methods_and_checks": ["r²SCAN+rVV10. Each value is one local removal from the lowest structure that a search found, with ligands from within 5 Å. What stays behind was only relaxed, so a value is an upper bound, and can jump by several eV between members with the atom that was within reach and how well its hole heals. All the methods share those structures, so their agreement doesn't make such a jump a trend in etching. None has been checked against a measurement. RPBE, rev-vdW-DF2 and HSE06 are single points on the r²SCAN+rVV10 structures and lattice, and of those only rev-vdW-DF2 has dispersion. The cell keeps the untreated lattice, so a modified layer can be strained. Energies have no zero-point, thermal or spin–orbit terms, and none is a barrier."], "members": [{"member": "F", "note": "Bonds cut: 1 Si–O and 1 O–H. It had 1 of its 2 ligands, and took 1 from other atoms. With the rest in its lowest known form it would be 2.30 eV in r²SCAN+rVV10.", "r²SCAN+rVV10": 4.98, "RPBE": 4.39, "rev-vdW-DF2": 4.61, "HSE06": 4.88}, {"member": "Cl", "note": "Bonds cut: 1 Si–O and 1 O–H. It had 1 of its 2 ligands, and took 1 from other atoms.", "r²SCAN+rVV10": 4.98, "RPBE": 4.4, "rev-vdW-DF2": 4.62, "HSE06": 4.88}], "agreement": {"margin": 0.03, "all methods": {"on_each_member's_sign": {"agree": 2, "disagree": 0}, "on_each_pair's_order": {"agree": 0, "disagree": 0, "too_close_to_tell": 1}}, "RPBE against r²SCAN+rVV10": {"on_each_member's_sign": {"agree": 2, "disagree": 0}, "on_each_pair's_order": {"agree": 0, "disagree": 0, "too_close_to_tell": 1}, "mean_difference": -0.585, "mean_absolute_difference_as_percent_of_the_mean_size": 11.7, "mean_absolute_difference_in_changes_between_members_as_percent_of_their_mean_size": null}, "rev-vdW-DF2 against r²SCAN+rVV10": {"on_each_member's_sign": {"agree": 2, "disagree": 0}, "on_each_pair's_order": {"agree": 0, "disagree": 0, "too_close_to_tell": 1}, "mean_difference": -0.365, "mean_absolute_difference_as_percent_of_the_mean_size": 7.3, "mean_absolute_difference_in_changes_between_members_as_percent_of_their_mean_size": null}, "HSE06 against r²SCAN+rVV10": {"on_each_member's_sign": {"agree": 2, "disagree": 0}, "on_each_pair's_order": {"agree": 0, "disagree": 0, "too_close_to_tell": 1}, "mean_difference": -0.1, "mean_absolute_difference_as_percent_of_the_mean_size": 2.0, "mean_absolute_difference_in_changes_between_members_as_percent_of_their_mean_size": null}}}]}